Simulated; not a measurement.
{"material": "F-43m AlAs(110) on Pnma LaGaO₃(100)", "family": "junctions of semiconductors and insulators", "design": {"substrate": "LaGaO3", "film": "AlAs", "fit": 1}, "method": "One abrupt interface between two stoichiometric slabs in vacuum, at 0 K, with the film strained to the substrate. Indices are on the axes of each space group's standard setting. Each crystal was relaxed beforehand in r²SCAN+rVV10 in VASP. The learned potential PET-MAD ranked its faces and endings, and with D3 chose the arrangement, and but for magnetic metals and some other magnets set the film's thinning and inner displacements and each slab's far face, which DFT holds as they are. r²SCAN+rVV10 in our DFT code (PAW, 480 eV, dipole correction) relaxed up to 6 Å on each side of the interface, and the same atoms of each slab alone, for up to three pairs of endings. The values are those of the pair with the highest work of separation less the cost of its two cuts, which is the potential's less what the bare slabs gain in DFT. Band edges are those of the unstrained bulk crystals in HSE06, plus any spin–orbit shift from r²SCAN in VASP, lined up by the atoms' potentials in each slab's middle, and followed to the interface along any field there.", "check_against_measurements": {"summary": "The valence offsets were compared with published measurements on 103 pairs, whatever face was measured, and the conduction offsets on 40, many of them derived from measured gaps. They were 0.91 and 0.93 eV off (root mean square). Half of the valence offsets were within 0.38 eV, but 19 missed by over 1 eV, and the worst by 3.9 eV. Sorted afterwards, those with a face that is said to be made neutral by a partly filled plane, or with a warning of a field, did no better than predicting no change, and those with a gap of over 6 eV were about 1.2 eV off. The work and the dipole are unchecked. About a fifth of the library was added after this comparison: most of its magnets, ordered alloys and semimetals, every crystal of over 24 atoms, and those with Pr, Nd or a noble gas.", "properties": {"valence offset": {"bar": "missed, with a mean error in a change of 0.92 eV, against a bar of 0.35 and 1.76 for predicting no change", "least_change_taken_as_resolved": "0.95 eV"}, "conduction offset": {"bar": "missed, with a mean error in a change of 0.70 eV, against a bar of 0.35 and 1.42 for predicting no change", "least_change_taken_as_resolved": "0.95 eV"}}}, "known_limit": "Our DFT code often warns that a k-mesh, which is shifted off Γ, lacks the crystal's symmetry. For 107 bulk crystals with that warning, the HSE06 gaps were within 0.1 eV of VASP's. Its effect on the slabs is untested.", "warnings": ["Nothing tests how far the two crystals would react in time, or whether this interface could be grown. Other faces, endings or oxygen contents can give very different values."], "caution": "Some of these results are doubtful; see the notes after them.", "substrate": {"formula": "LaGaO3", "space_group": "Pnma", "lattice_lengths_A": [5.491, 7.771, 5.51], "face": "(100)", "cells_in_the_ending": 1, "outer_planes_before_relaxing": "O₂, La₂Ga₂O₂ at 1.2 Å, O₄ at 2.6 Å (the cut goes through a plane of O₄, and leaves it partly filled, with O₂)", "on_the_relaxed_bare_face": "each element's outermost atom lies at a depth of 0.0 Å for O, 0.8 Å for La and 1.0 Å for Ga", "hse06_gap_eV": 5.5, "r2scan_rvv10_gap_without_spin_orbit_coupling_eV": 4.46, "spin_orbit_coupling_included": true, "bare_ionisation_energy_eV": 7.53, "bare_electron_affinity_eV": 2.03}, "film": {"formula": "AlAs", "space_group": "F-43m", "lattice_lengths_A": [5.667, 5.667, 5.667], "face": "(110)", "cells_in_the_ending": 1, "outer_planes_before_relaxing": "AlAs, AlAs at 2.0 Å", "on_the_relaxed_bare_face": "each element's outermost atom lies at a depth of 0.0 Å for As and 0.7 Å for Al", "note": "The lattice lengths are the unstrained crystal's, and the bare levels the strained film's.", "hse06_gap_eV": 1.98, "r2scan_rvv10_gap_without_spin_orbit_coupling_eV": 1.76, "spin_orbit_coupling_included": true, "bare_ionisation_energy_eV": 5.62, "bare_electron_affinity_eV": 3.64}, "fit": "2 cells of AlAs(110) on 1 of LaGaO₃(100), with [001] along [001], in 42.8 Å² and 106 atoms; the film is strained by −2.8% and −3.0% in the plane and +1.9% along its normal", "values": {"valence_offset_eV": 3.81, "conduction_offset_eV": 0.29, "work_of_separation_J_per_m2": 1.94, "shortest_distance_across_A": 1.82, "interface_dipole_eV": 1.9, "alignment": "staggered (type II), with the lower conduction edge in LaGaO₃ and the higher valence edge in AlAs"}, "standard_errors": {}, "definitions": {"valence_offset_eV": "The film's valence edge less the substrate's.", "conduction_offset_eV": "The film's conduction edge less the substrate's.", "work_of_separation_J_per_m2": "The energy to part the interface into two relaxed slabs, with the film still strained.", "shortest_distance_across_A": "The shortest distance between an atom of the substrate and one of the film.", "interface_dipole_eV": "How far joining raises the film's levels against the substrate's, from where a common vacuum level puts them."}, "search": ["the learned potential PET-MAD, with D3's dispersion, relaxed 32 placings of 2 pairs of endings, and has a work of separation of 2.02 J/m² for this one", "LaGaO₃ ends, before relaxing and in one cell of its face, in O₂, La₂Ga₂O₂ at 1.2 Å, O₄ at 2.6 Å (the cut goes through a plane of O₄, and leaves it partly filled, with O₂)", "AlAs ends, before relaxing and in one cell of its face, in AlAs, AlAs at 2.0 Å"], "other_endings": ["in the same DFT with LaGaO₃ ending in O₂, La₂Ga₂O₂ at 1.5 Å, O₄ at 2.9 Å (the cut goes through a plane of O₄, and leaves it partly filled, with O₂), which ranks 0.12 J/m² behind: valence offset +3.62 eV, conduction offset +0.10 eV, dipole +1.80 eV and work of separation 1.84 J/m², with a bare ionisation energy of 7.44 eV for LaGaO₃ and Al–O nearest across (its joined cell's furthest atom, of O, moved 2.83 Å; less sure, for a rearranged joined cell and a rearranged bare slab)"], "bonding": "shortest distance across 1.82 Å (Al–O, the film's atom first); contacts within 1.17 times their covalent radii and 0.7 Å of both atoms' shortest: Al–O 4.7 per nm² at 1.82 Å, As–La 4.7 per nm² at 3.09–3.17 Å", "structure": {"cell_A": [[5.51, 0.0, 0.0], [0.0, 7.771, 0.0], [0.0, 0.0, 50.4]], "symbols": "O O La O Ga Ga O La O O O O La O Ga Ga O La O O O O La O Ga Ga O La O O O O La O Ga Ga O La O O O O La O Ga Ga O La O O O O La O Ga Ga O La O O O O La O Ga Ga O La O O Al As Al As Al As Al As Al As Al As Al As Al As Al As Al As Al As Al As Al As Al As Al As Al As Al As Al As", "substrate_atoms": 70, "positions_from_the_learned_potential_A": [[1.03, 3.97, 6.84], [1.03, 7.69, 6.84], [0.16, 1.94, 7.69], [3.16, 5.83, 7.69], [2.61, 7.7, 7.88], [2.61, 3.96, 7.88], [2.6, 1.94, 7.87], [0.06, 5.83, 7.9], [4.29, 3.67, 8.94], [4.29, 0.22, 8.94], [1.59, 4.15, 9.47], [1.59, 7.5, 9.47], [2.84, 1.94, 10.39], [5.15, 5.83, 10.54], [5.51, 7.76, 10.55], [5.51, 3.9, 10.55], [0.35, 1.94, 10.54], [2.75, 5.83, 10.75], [4.01, 3.6, 11.8], [4.01, 0.29, 11.8], [1.23, 4.17, 12.1], [1.23, 7.48, 12.1], [5.48, 1.94, 13.2], [3.14, 5.83, 13.28], [2.76, 0.0, 13.33], [2.76, 3.89, 13.33], [2.37, 1.94, 13.38], [0.03, 5.83, 13.45], [4.28, 3.6, 14.55], [4.28, 0.29, 14.55], [1.52, 4.17, 14.85], [1.52, 7.48, 14.85], [2.78, 1.94, 15.95], [5.13, 5.83, 16.02], [0.0, 0.0, 16.07], [0.0, 3.89, 16.07], [0.38, 1.94, 16.12], [2.73, 5.83, 16.19], [3.99, 3.6, 17.3], [3.99, 0.29, 17.3], [1.23, 4.17, 17.59], [1.23, 7.48, 17.59], [5.48, 1.94, 18.7], [3.14, 5.83, 18.77], [2.76, 0.0, 18.82], [2.76, 3.89, 18.82], [2.37, 1.94, 18.87], [0.03, 5.83, 18.94], [4.29, 3.66, 20.04], [4.29, 0.23, 20.03], [1.54, 4.12, 20.4], [1.54, 7.54, 20.4], [2.79, 1.94, 21.4], [5.24, 5.83, 21.54], [0.0, 0.01, 21.59], [0.0, 3.88, 21.59], [0.32, 1.94, 21.64], [2.81, 5.83, 21.57], [3.92, 3.68, 22.7], [3.92, 0.2, 22.7], [1.0, 4.08, 23.36], [0.99, 7.57, 23.36], [5.41, 1.94, 24.26], [2.96, 5.83, 23.99], [2.71, 0.04, 24.16], [2.71, 3.85, 24.16], [2.37, 1.94, 23.98], [5.27, 5.83, 24.47], [4.05, 3.77, 25.52], [4.05, 0.12, 25.52], [2.71, 0.0, 42.84], [1.54, 1.95, 43.56], [0.43, 1.94, 41.38], [4.5, 0.0, 41.23], [3.15, 0.0, 39.2], [1.71, 1.95, 39.26], [0.41, 1.95, 37.2], [4.5, 0.0, 37.2], [3.17, 0.0, 35.15], [1.75, 1.95, 35.15], [0.41, 1.95, 33.11], [4.5, 0.0, 33.11], [3.16, 7.77, 31.07], [1.75, 1.95, 31.1], [0.42, 1.95, 29.05], [4.51, 0.0, 29.06], [3.11, 0.06, 27.07], [1.58, 1.95, 26.97], [2.71, 3.89, 42.84], [1.54, 5.83, 43.56], [0.43, 5.83, 41.38], [4.5, 3.89, 41.23], [3.15, 3.89, 39.2], [1.71, 5.83, 39.26], [0.41, 5.83, 37.2], [4.5, 3.89, 37.2], [3.17, 3.89, 35.15], [1.75, 5.83, 35.15], [0.41, 5.83, 33.11], [4.5, 3.89, 33.11], [3.16, 3.9, 31.07], [1.73, 5.83, 31.07], [0.44, 5.83, 28.98], [4.51, 3.89, 29.06], [3.11, 3.83, 27.07], [1.7, 5.83, 26.92]], "relaxed_positions_A": [[1.03, 3.97, 6.84], [1.03, 7.69, 6.84], [0.16, 1.94, 7.69], [3.16, 5.83, 7.69], [2.61, 7.7, 7.88], [2.61, 3.96, 7.88], [2.6, 1.94, 7.87], [0.06, 5.83, 7.9], [4.29, 3.67, 8.94], [4.29, 0.22, 8.94], [1.59, 4.15, 9.47], [1.59, 7.5, 9.47], [2.84, 1.94, 10.39], [5.15, 5.83, 10.54], [5.51, 7.76, 10.55], [5.51, 3.9, 10.55], [0.35, 1.94, 10.54], [2.75, 5.83, 10.75], [4.01, 3.6, 11.8], [4.01, 0.29, 11.8], [1.23, 4.17, 12.1], [1.23, 7.48, 12.1], [5.48, 1.94, 13.2], [3.14, 5.83, 13.28], [2.76, 0.0, 13.33], [2.76, 3.89, 13.33], [2.37, 1.94, 13.38], [0.03, 5.83, 13.45], [4.28, 3.6, 14.55], [4.28, 0.29, 14.55], [1.52, 4.17, 14.85], [1.52, 7.48, 14.85], [2.78, 1.94, 15.95], [5.13, 5.83, 16.02], [0.0, 0.0, 16.07], [0.0, 3.89, 16.07], [0.38, 1.94, 16.12], [2.73, 5.83, 16.19], [3.99, 3.6, 17.3], [3.99, 0.29, 17.3], [1.23, 4.17, 17.59], [1.23, 7.48, 17.59], [5.48, 1.94, 18.7], [3.14, 5.83, 18.77], [2.76, 0.0, 18.82], [2.76, 3.89, 18.82], [2.37, 1.94, 18.87], [0.03, 5.83, 18.94], [4.3, 3.64, 20.01], [4.3, 0.25, 20.01], [1.54, 4.13, 20.38], [1.54, 7.53, 20.38], [2.77, 1.94, 21.41], [5.21, 5.83, 21.49], [-0.01, 0.0, 21.58], [-0.01, 3.88, 21.58], [0.33, 1.94, 21.61], [2.78, 5.83, 21.62], [3.92, 3.67, 22.68], [3.92, 0.21, 22.68], [1.02, 4.12, 23.32], [1.02, 7.54, 23.32], [5.42, 1.94, 24.27], [2.99, 5.83, 24.0], [2.73, 0.04, 24.16], [2.73, 3.85, 24.16], [2.36, 1.94, 23.96], [5.31, 5.83, 24.54], [4.08, 3.76, 25.5], [4.08, 0.13, 25.5], [2.73, 0.0, 42.88], [1.56, 1.95, 43.59], [0.44, 1.94, 41.41], [4.52, 0.0, 41.26], [3.16, 0.01, 39.24], [1.73, 1.95, 39.29], [0.43, 1.95, 37.23], [4.52, 0.0, 37.23], [3.18, 0.0, 35.19], [1.76, 1.95, 35.19], [0.43, 1.95, 33.15], [4.52, 0.0, 33.15], [3.18, 7.77, 31.1], [1.77, 1.95, 31.11], [0.44, 1.95, 29.07], [4.52, 0.0, 29.06], [3.15, 0.08, 27.07], [1.59, 1.95, 26.95], [2.73, 3.89, 42.88], [1.56, 5.83, 43.59], [0.44, 5.83, 41.41], [4.52, 3.89, 41.26], [3.16, 3.89, 39.24], [1.73, 5.83, 39.29], [0.43, 5.83, 37.23], [4.52, 3.89, 37.23], [3.18, 3.89, 35.19], [1.76, 5.83, 35.19], [0.43, 5.83, 33.15], [4.52, 3.89, 33.15], [3.18, 3.9, 31.1], [1.75, 5.83, 31.1], [0.46, 5.83, 29.02], [4.52, 3.89, 29.06], [3.15, 3.81, 27.07], [1.74, 5.83, 26.93]], "largest_force_eV_per_A": 0.012}, "notes_on_the_results": {"warnings": ["LaGaO₃'s bare levels, and so the dipole, are those of its partly filled plane, and may be far from a real surface's. So may the line-up, where the crystals hardly bond."]}, "run_times": ["structure search with the learned potential PET-MAD and D3 (106 atoms): 303 s on 16 vCPUs (AMD EPYC).", "r²SCAN+rVV10 potentials and edges of a bulk crystal in our DFT code, 2 runs (2 to 20 atoms): 4 to 6 s each on 16 vCPUs (AMD EPYC).", "HSE06 band edges of a bulk crystal in our DFT code (20 atoms): 12 s on 60 vCPUs (AMD EPYC).", "HSE06 band edges of a bulk crystal in our DFT code (2 atoms): 6 s on 16 vCPUs (AMD EPYC).", "r²SCAN+rVV10 relaxation of a slab in our DFT code, 5 runs (36 to 106 atoms): 28 to 547 s each on 16 vCPUs (AMD EPYC, Intel Xeon).", "r²SCAN+rVV10 single point of a slab in our DFT code, 5 runs (36 to 106 atoms): 38 to 196 s each on 16 vCPUs (AMD EPYC, Intel Xeon)."]}